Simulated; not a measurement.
{"property": "nucleation of a metal on a surface: a small cluster, flat against heaped", "metal": "Ag", "atoms": 5, "substrate": "bare wurtzite ZnO(10-10)", "series": ["Ag clusters on bare wurtzite ZnO(10-10), by the number of atoms", "Clusters of 5 atoms on bare wurtzite ZnO(10-10), by the metal", "Clusters of 5 Ag atoms, by the substrate"], "slab": "The slab was cut from the bulk crystal, with 4 bilayers, of which the lowest 2 are held. Its back is bare and relaxed. Its cell has 128 atoms.", "method": "Plane-wave PAW DFT, with a dipole correction, a 2×2 k-mesh shifted off Γ and 0.03 eV of Gaussian smearing, from which the energies are extrapolated to none. r²SCAN+rVV10 (cutoff 570 eV) chose the structures. PBEsol (510 eV) and rev-vdW-DF2 (510 eV) relaxed those again wherever they give a value, with no wider search. All are on r²SCAN+rVV10's lattice. In the DFT code each final energy had a search for lower electronic states with collinear spins, which doesn't try every magnetic order. There is no spin–orbit, zero-point or thermal term, and no vibrations were calculated. The free atom is in each method's lowest state, which needn't be the real atom's.", "search": "The learned potentials PET-MAD-S v1.6.0 and PET-OMat-S v1.0.0 (with D3) and a third one relaxed 470 random, grown and altered starts, and any that split or came within 4.3 Å of its periodic image was dropped. r²SCAN+rVV10 at 450 eV on a 1×1 k-mesh shifted off Γ began to relax 22 of their low structures, and went on with 8, of which 4 had the full settings. A potential also chose some of the relaxations' steps, but every structure here ends on DFT's own forces (at most 0.06 eV/Å, or 0.08 in the other relaxed methods).", "definitions": "A cluster is heaped if an atom sits on top of others, or stands over 1.2 Å above one and clearly further from the slab, so an upright one counts. Any other is called flat, and can be tilted, puckered or even three-dimensional. Either may be a saddle. One under which a bond of the slab has parted counts apart, as reacted. Reactions, alloying and defects weren't searched for. But for their difference, the energies are of the lower of flat and heaped, and a positive binding is a gain.", "known_errors": "This method missed our own marks against measurements. In r²SCAN+rVV10, dimers' binding on metals had a median error of 47% (0.09 eV; always guessing the measured median gives 34%), too strong in 6 of 14, with the right sign in 10 of 11 changes over 0.1 eV. Lone atoms' binding, nearly all on metals, had a median error of 26% (0.53 eV; always guessing the measured median gives 15%), too strong in 21 of 26, with the right sign in 48 of 62 changes over 0.1 eV. Whether the flat cluster of six is the lower gave the observed wetting in 50 of 59 pairs, and wrongly said 'wets' in 9 and 'does not wet' in 0, while guessing that metals alone are wetted gets 50. No nitride, silica or passivated face was among these. A search of twice the effort from another seed, on 25 random pairs of this sort, ended over 0.1 eV lower for 8 of 129 structures and as much higher for 1 (by at most 1.2 eV, or 11% of that one's binding against free atoms). It found 6 forms that the first hadn't, and missed 3. With a denser mesh (and a metal one layer thicker) or a wider sheet, the binding per atom of 12 clusters of four against free atoms moved by at most 0.09 eV (2%). Heaped less flat moved by at most 0.11 eV (10% of its mean size), but for one case whose new search missed the lowest heap, by 2.0 eV.", "energies_eV": {"heaped less flat, for the whole cluster (positive if flat is lower)": {"r²SCAN+rVV10": 0.58, "PBEsol": 0.49, "rev-vdW-DF2": 0.48}, "binding per atom, against lone adatoms": {"r²SCAN+rVV10": 0.9, "PBEsol": 0.99, "rev-vdW-DF2": 0.83}, "binding of the last atom, against a lone adatom": {"r²SCAN+rVV10": 1.05, "PBEsol": 1.25, "rev-vdW-DF2": 0.99}, "energy per atom over the bulk metal": {"r²SCAN+rVV10": 0.91, "PBEsol": 0.91, "rev-vdW-DF2": 0.79}, "binding per atom, against free atoms": {"r²SCAN+rVV10": 2.27, "PBEsol": 2.17, "rev-vdW-DF2": 1.98}, "binding against two clusters, of 3 and 2 atoms": {"r²SCAN+rVV10": 0.8, "PBEsol": 0.86, "rev-vdW-DF2": 0.71}}, "agreement_on_the_sign": {"heaped less flat, for the whole cluster (positive if flat is lower)": "all 3 methods agree", "binding per atom, against lone adatoms": "all 3 methods agree"}, "changes_of_form": ["Of the heaped structures that r²SCAN+rVV10 followed, 3 became flat. So the one that is given may be barely stable, or a saddle."], "structures_in_r²SCAN+rVV10": {"surface_cell_ang": [[12.9, 0.0], [0.0, 10.39]], "flat": {"shape": "planar", "raised_atoms": 0, "distances_between_neighbours_ang": [2.7, 2.7, 2.72, 2.72, 2.75, 2.75, 3.02], "each_atom's_nearest_in_the_slab_ang": ["O 2.35", "Zn 2.71, O 2.72, Zn 2.76, O 2.86", "O 2.28", "O 2.28", "Zn 2.70, O 2.75, Zn 2.77, O 2.84"], "heights_over_the_clean_slab's_highest_atom_but_H_ang": [1.83, 1.94, 1.73, 1.73, 1.95], "largest_move_of_a_slab_atom_but_H_ang": 0.26, "bader_charge_e": 0.76, "atoms'_Hirshfeld_moments_muB": [0.0, 0.0, 0.0, 0.0, 0.0], "moment_of_the_cell_muB": 0.0, "work_function_eV": 3.57, "binding_within_the_cluster_lifted_off_and_frozen_eV": 6.82, "binding_of_that_frozen_cluster_to_the_slab_eV": 4.5, "distance_to_its_periodic_image_ang": 7.4, "atoms_from_its_middle_ang": ["Ag 0.00 -0.85 -0.01", "Ag -1.51 1.41 0.11", "Ag -2.75 -0.97 -0.11", "Ag 2.74 -0.99 -0.11", "Ag 1.51 1.40 0.11"], "nearest_slab_atoms_ang": ["O 3.21 -2.48 -1.77", "O -3.22 -2.48 -1.76", "O -0.01 -2.41 -1.77", "Zn -3.20 0.86 -1.93", "Zn 3.18 0.85 -1.94", "O -0.01 2.72 -1.75", "Zn -0.01 0.85 -2.14", "O 3.17 2.74 -1.77", "O -3.19 2.75 -1.78", "Zn -1.63 -1.82 -2.74", "Zn 1.62 -1.82 -2.74", "O -1.63 0.13 -2.90", "O 1.61 0.13 -2.90", "Zn -1.61 3.33 -2.69"]}, "heaped": {"shape": "three-dimensional", "raised_atoms": 1, "distances_between_neighbours_ang": [2.63, 2.65, 2.68, 2.74, 2.77, 2.94, 2.96, 3.1], "each_atom's_nearest_in_the_slab_ang": ["Zn 2.71, Zn 2.85, O 2.97", "Zn 4.28", "O 2.24", "O 2.28, Zn 2.58", "O 2.42, O 2.54, Zn 2.75, Zn 2.77"], "heights_over_the_clean_slab's_highest_atom_but_H_ang": [2.12, 3.89, 1.7, 1.74, 1.73], "largest_move_of_a_slab_atom_but_H_ang": 0.43, "bader_charge_e": 0.69, "atoms'_Hirshfeld_moments_muB": [0.0, 0.1, 0.0, 0.0, 0.0], "moment_of_the_cell_muB": 0.9, "highest_filled_and_lowest_empty_level_on_the_mesh_from_the_vacuum_eV": [-3.59, -3.54], "binding_within_the_cluster_lifted_off_and_frozen_eV": 6.27, "binding_of_that_frozen_cluster_to_the_slab_eV": 4.47, "distance_to_its_periodic_image_ang": 7.9, "atoms_from_its_middle_ang": ["Ag 1.09 0.91 -0.11", "Ag -0.94 0.28 1.65", "Ag -0.58 -1.22 -0.54", "Ag 2.36 -1.38 -0.50", "Ag -1.94 1.41 -0.51"], "nearest_slab_atoms_ang": ["O -0.35 -2.73 -2.18", "O 2.85 -2.85 -2.18", "O -3.47 2.35 -2.13", "O -0.36 2.42 -2.23", "Zn 2.82 0.53 -2.16", "Zn -0.30 0.55 -2.57", "Zn -3.57 0.50 -2.53", "Zn 1.29 -2.14 -3.14", "Zn -1.95 3.04 -3.15", "Zn -2.00 -2.16 -3.14", "O 2.86 2.43 -2.21", "O -1.95 -0.21 -3.28", "O 1.30 -0.20 -3.29"]}}, "lone_adatom": {"binding_against_the_free_atom_eV": {"r²SCAN+rVV10": 1.36, "PBEsol": 1.19, "rev-vdW-DF2": 1.15}, "in_r²SCAN+rVV10": {"each_atom's_nearest_in_the_slab_ang": ["O 2.23"], "heights_over_the_clean_slab's_highest_atom_but_H_ang": [1.69], "largest_move_of_a_slab_atom_but_H_ang": 0.33, "bader_charge_e": 0.18, "atoms'_Hirshfeld_moments_muB": [0.5], "moment_of_the_cell_muB": 1.0, "highest_filled_and_lowest_empty_level_on_the_mesh_from_the_vacuum_eV": [-4.9, -4.19]}}, "free_atom's_unpaired_electrons": {"r²SCAN+rVV10": 1.0, "PBEsol": 1.0, "rev-vdW-DF2": 1.0, "HSE06+D3(BJ)": 1.0}, "bulk_metal_cohesive_energy_eV": {"r²SCAN+rVV10": 3.17, "PBEsol": 3.09, "rev-vdW-DF2": 2.77}, "clean_slab_in_r²SCAN+rVV10": {"band_edges_from_the_vacuum_on_a_2x2_mesh_through_Gamma_eV": [-5.91, -4.65]}, "other_runs": "Those of the lone adatom, the clean slab and the other references are in this pair's record of two atoms, and each smaller cluster's in its own.", "run_times": ["relaxations with a learned potential, and not DFT, 5 runs (133 atoms): 1 to 9 s each on one shared H100.", "search for a cluster's structures on the learned potential PET-MAD-S v1.6.0 (133 atoms): 798 s on 8 vCPUs (AMD EPYC).", "search for a cluster's structures on the learned potential PET-OMat-S v1.0.0 (133 atoms): 548 s on 8 vCPUs (AMD EPYC).", "r²SCAN+rVV10 points of a first look at a cluster, in the DFT code, 11 runs (133 atoms): 165 to 705 s each on 8 vCPUs (AMD EPYC, AMD EPYC 9755, Intel Xeon).", "r²SCAN+rVV10 points of a first look at a cluster (first steps chosen on PET-OMat-S v1.0.0, corrected to them), in the DFT code, 6 runs (133 atoms): 258 to 776 s each on 8 vCPUs (AMD EPYC, AMD EPYC 9755, Intel Xeon).", "r²SCAN+rVV10 points of a first look at a cluster (first steps chosen on PET-MAD-S v1.6.0, corrected to them), in the DFT code, 5 runs (133 atoms): 237 to 661 s each on 8 vCPUs (AMD EPYC, AMD EPYC 9755, Intel Xeon).", "r²SCAN+rVV10 points that relax a cluster (first steps chosen on PET-OMat-S v1.0.0, corrected to them), in the DFT code, 3 runs (133 atoms): 46 to 242 s each on 8 vCPUs (AMD EPYC, AMD EPYC 9755).", "r²SCAN+rVV10 points that relax a cluster, in the DFT code, 2 runs (133 atoms): 64 to 870 s each on 8 vCPUs (AMD EPYC, AMD EPYC 9755).", "r²SCAN+rVV10 points that relax a cluster (first steps chosen on PET-MAD-S v1.6.0, corrected to them), in the DFT code (133 atoms): 248 s on 8 vCPUs (AMD EPYC).", "r²SCAN+rVV10 points that relax a cluster, with the search for lower states (first steps chosen on PET-MAD-S v1.6.0, corrected to them), in the DFT code, 2 runs (133 atoms): 1,365 to 2,647 s each on 16 vCPUs (Intel Xeon).", "r²SCAN+rVV10 points that relax a cluster, with the search for lower states (first steps chosen on PET-OMat-S v1.0.0, corrected to them), in the DFT code (133 atoms): 1,494 s on 16 vCPUs (AMD EPYC).", "r²SCAN+rVV10 points that relax a cluster, with the search for lower states, in the DFT code, 2 runs (133 atoms): 606 to 1,092 s each on 16 vCPUs (AMD EPYC).", "PBEsol points that relax a cluster, with the search for lower states (first steps chosen on PET-OMat-S v1.0.0, corrected to them), in the DFT code (133 atoms): 366 s on 16 vCPUs (Intel Xeon 6975P-C).", "rev-vdW-DF2 points that relax a cluster, with the search for lower states (first steps chosen on PET-OMat-S v1.0.0, corrected to them), in the DFT code (133 atoms): 543 s on 16 vCPUs (Intel Xeon).", "r²SCAN+rVV10 single points of a cluster lifted off its slab, with the search for lower states, in the DFT code, 2 runs (5 atoms): 198 to 253 s each on 8 vCPUs (Intel Xeon).", "PBEsol points that relax a cluster, with the search for lower states (first steps chosen on PET-MAD-S v1.6.0, corrected to them), in the DFT code (133 atoms): 297 s on 16 vCPUs (AMD EPYC).", "rev-vdW-DF2 points that relax a cluster, with the search for lower states (first steps chosen on PET-MAD-S v1.6.0, corrected to them), in the DFT code (133 atoms): 371 s on 16 vCPUs (AMD EPYC)."]}